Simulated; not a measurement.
{"property": "nucleation of a metal on a surface: a small cluster, flat against heaped", "metal": "In", "atoms": 4, "substrate": "Rh(111)", "series": ["In clusters on Rh(111), by the number of atoms", "Clusters of 4 atoms on Rh(111), by the metal", "Clusters of 4 In atoms, by the substrate"], "slab": "The slab was cut from the bulk crystal, and its lowest 32 atoms are held. Its cell has 64 atoms.", "method": "Plane-wave PAW DFT, with a dipole correction, a 3×3 k-mesh and 0.15 eV of Gaussian smearing, from which the energies are extrapolated to none. PBEsol (cutoff 420 eV) chose the structures. r²SCAN+rVV10 (450 eV) and RPBE (420 eV) relaxed those again wherever they give a value, with no wider search. Each of these has its own lattice constant. In the DFT code each final energy had a search for lower electronic states with collinear spins, which doesn't try every magnetic order. There is no spin–orbit, zero-point or thermal term, and no vibrations were calculated. The free atom is in each method's lowest state, which needn't be the real atom's.", "search": "The learned potentials PET-MAD-S v1.6.0 and PET-OMat-S v1.0.0 (with D3) relaxed 200 random, grown and altered starts, and any that split or came within 4.3 Å of its periodic image was dropped. PBEsol at 420 eV on a 2×2 k-mesh shifted off Γ began to relax 15 of their low structures, and went on with 7, of which 4 had the full settings. A potential also chose some of the relaxations' steps, but every structure here ends on DFT's own forces (at most 0.06 eV/Å, or 0.08 in the other relaxed methods).", "definitions": "A cluster is heaped if an atom sits on top of others, or stands over 1.2 Å above one and clearly further from the slab, so an upright one counts. Any other is called flat, and can be tilted, puckered or even three-dimensional. Either may be a saddle. One under which a bond of the slab has parted counts apart, as reacted. Reactions, alloying and defects weren't searched for. But for their difference, the energies are of the lower of flat and heaped, and a positive binding is a gain.", "known_errors": "This method missed our own marks against measurements. In r²SCAN+rVV10, dimers' binding on metals had a median error of 47% (0.09 eV; always guessing the measured median gives 34%), too strong in 6 of 14, with the right sign in 10 of 11 changes over 0.1 eV. Lone atoms' binding, nearly all on metals, had a median error of 26% (0.53 eV; always guessing the measured median gives 15%), too strong in 21 of 26, with the right sign in 48 of 62 changes over 0.1 eV. Whether the flat cluster of six is the lower gave the observed wetting in 50 of 59 pairs, and wrongly said 'wets' in 9 and 'does not wet' in 0, while guessing that metals alone are wetted gets 50. No nitride, silica or passivated face was among these. A search of twice the effort from another seed, on 25 random pairs of this sort, ended over 0.1 eV lower for 8 of 129 structures and as much higher for 1 (by at most 1.2 eV, or 11% of that one's binding against free atoms). It found 6 forms that the first hadn't, and missed 3. With a denser mesh (and a metal one layer thicker) or a wider sheet, the binding per atom of 12 clusters of four against free atoms moved by at most 0.09 eV (2%). Heaped less flat moved by at most 0.11 eV (10% of its mean size), but for one case whose new search missed the lowest heap, by 2.0 eV.", "doubts": ["Some of these results are doubtful; see the notes after them."], "energies_eV": {"heaped less flat, for the whole cluster (positive if flat is lower)": {"PBEsol": 1.28, "r²SCAN+rVV10": 1.37, "RPBE": 0.93}, "binding per atom, against lone adatoms": {"PBEsol": 0.09, "r²SCAN+rVV10": 0.09, "RPBE": 0.01}, "binding of the last atom, against a lone adatom": {"PBEsol": 0.14, "r²SCAN+rVV10": 0.17, "RPBE": 0.04}, "binding per atom, against free atoms": {"PBEsol": 3.79, "r²SCAN+rVV10": 3.81, "RPBE": 2.89}, "binding against two clusters, of 2 and 2 atoms": {"PBEsol": 0.23, "r²SCAN+rVV10": 0.22, "RPBE": 0.04}}, "agreement_on_the_sign": {"heaped less flat, for the whole cluster (positive if flat is lower)": "all 3 methods agree", "binding per atom, against lone adatoms": "too close to tell, as a value is within 0.04 eV of zero"}, "structures_in_PBEsol": {"surface_cell_ang": [[10.69, 0.0], [5.35, 9.26]], "flat": {"shape": "planar", "raised_atoms": 0, "distances_between_neighbours_ang": [3.07, 3.08, 3.18, 3.18], "each_atom's_nearest_in_the_slab_ang": ["Rh 2.65, Rh 2.76, Rh 2.80", "Rh 2.65, Rh 2.76, Rh 2.80", "Rh 2.64, Rh 2.77, Rh 2.79", "Rh 2.64, Rh 2.77, Rh 2.79"], "heights_over_the_clean_slab's_highest_atom_but_H_ang": [2.29, 2.29, 2.28, 2.28], "largest_move_of_a_slab_atom_but_H_ang": 0.07, "bader_charge_e": 1.4, "atoms'_Hirshfeld_moments_muB": [0.0, 0.0, 0.0, 0.0], "moment_of_the_cell_muB": 0.0, "work_function_eV": 4.46, "binding_within_the_cluster_lifted_off_and_frozen_eV": 5.4, "binding_of_that_frozen_cluster_to_the_slab_eV": 9.77, "distance_to_its_periodic_image_ang": 6.5, "atoms_from_its_middle_ang": ["In 1.53 -1.59 0.00", "In -1.54 -1.59 0.00", "In 1.54 1.59 0.00", "In -1.54 1.59 0.00"], "nearest_slab_atoms_ang": ["Rh -2.71 2.33 -2.26", "Rh 2.71 2.33 -2.26", "Rh -2.70 -2.35 -2.25", "Rh 2.70 -2.35 -2.25", "Rh -1.35 -0.01 -2.26", "Rh 1.36 -0.01 -2.26", "Rh 0.00 2.33 -2.21", "Rh 0.00 -2.33 -2.22"]}, "heaped": {"shape": "three-dimensional", "raised_atoms": 1, "distances_between_neighbours_ang": [3.02, 3.02, 3.02, 3.29, 3.29, 3.29], "each_atom's_nearest_in_the_slab_ang": ["Rh 2.59, Rh 2.82, Rh 2.82", "Rh 2.59, Rh 2.81, Rh 2.82", "Rh 2.59, Rh 2.82, Rh 2.82", "Rh 4.81"], "heights_over_the_clean_slab's_highest_atom_but_H_ang": [2.27, 2.27, 2.27, 4.61], "largest_move_of_a_slab_atom_but_H_ang": 0.08, "bader_charge_e": 1.18, "atoms'_Hirshfeld_moments_muB": [0.0, 0.0, 0.0, 0.0], "moment_of_the_cell_muB": 0.0, "work_function_eV": 4.35, "binding_within_the_cluster_lifted_off_and_frozen_eV": 4.99, "binding_of_that_frozen_cluster_to_the_slab_eV": 8.89, "distance_to_its_periodic_image_ang": 7.4, "atoms_from_its_middle_ang": ["In 0.00 -1.90 -0.59", "In -1.64 0.95 -0.59", "In 1.64 0.95 -0.59", "In 0.00 0.00 1.76"], "nearest_slab_atoms_ang": ["Rh 2.72 1.57 -2.86", "Rh -2.72 1.57 -2.86", "Rh 0.00 -3.14 -2.86", "Rh 0.00 1.57 -2.79", "Rh 1.36 -0.79 -2.79", "Rh -1.36 -0.79 -2.79"]}}, "lone_adatom": {"binding_against_the_free_atom_eV": {"PBEsol": 3.7, "r²SCAN+rVV10": 3.73, "RPBE": 2.87}, "in_PBEsol": {"each_atom's_nearest_in_the_slab_ang": ["Rh 2.70, Rh 2.70, Rh 2.70"], "heights_over_the_clean_slab's_highest_atom_but_H_ang": [2.2], "largest_move_of_a_slab_atom_but_H_ang": 0.06, "bader_charge_e": 0.48, "atoms'_Hirshfeld_moments_muB": [0.0], "moment_of_the_cell_muB": 0.0, "work_function_eV": 4.81}}, "free_atom's_unpaired_electrons": {"PBEsol": 1.0, "r²SCAN+rVV10": 1.0, "RPBE": 1.0}, "clean_slab_in_PBEsol": {"work_function_eV": 5.29}, "other_runs": "Those of the lone adatom, the clean slab and the other references are in this pair's record of two atoms, and each smaller cluster's in its own.", "notes_on_the_results": {"doubts": ["The clean slab is magnetic in r²SCAN+rVV10, which may be an artefact, and the energies there include whatever of that magnetism the metal quenches."]}, "run_times": ["search for a cluster's structures on the learned potential PET-MAD-S v1.6.0 (68 atoms): 454 s on 8 vCPUs (AMD EPYC).", "search for a cluster's structures on the learned potential PET-OMat-S v1.0.0 (68 atoms): 217 s on 8 vCPUs (AMD EPYC).", "PBEsol points of a first look at a cluster (first steps chosen on PET-MAD-S v1.6.0, corrected to them), in the DFT code, 9 runs (68 atoms): 16 to 30 s each on one H100.", "PBEsol points of a first look at a cluster (first steps chosen on PET-OMat-S v1.0.0, corrected to them), in the DFT code, 6 runs (68 atoms): 15 to 25 s each on one H100.", "PBEsol points that relax a cluster, with the search for lower states (first steps chosen on PET-OMat-S v1.0.0, corrected to them), in the DFT code, 3 runs (68 atoms): 32 to 49 s each on one H100.", "PBEsol points that relax a cluster, with the search for lower states (first steps chosen on PET-MAD-S v1.6.0, corrected to them), in the DFT code (68 atoms): 30 s on one H100.", "r²SCAN+rVV10 points that relax a cluster, with the search for lower states (first steps chosen on PET-OMat-S v1.0.0, corrected to them), in the DFT code (68 atoms): 50 s on one H100.", "RPBE points that relax a cluster, with the search for lower states (first steps chosen on PET-OMat-S v1.0.0, corrected to them), in the DFT code (68 atoms): 29 s on one H100.", "PBEsol single points of a cluster lifted off its slab, with the search for lower states, in the DFT code, 2 runs (4 atoms): 9 to 17 s each on one H100.", "r²SCAN+rVV10 points that relax a cluster, with the search for lower states (first steps chosen on PET-MAD-S v1.6.0, corrected to them), in the DFT code (68 atoms): 35 s on one H100.", "RPBE points that relax a cluster, with the search for lower states (first steps chosen on PET-MAD-S v1.6.0, corrected to them), in the DFT code (68 atoms): 46 s on one H100."]}